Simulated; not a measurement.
{"formula": "Ba4Cu2O7", "space_group": "P2_1/c", "property": "phonon spectrum", "method": {"name": "harmonic phonons by finite displacements in r²SCAN", "program": "The DFT code for the forces and phonopy 4.13 for the interpolation, with our own scripts for the force constants and sums", "known_error": "In our tests of r²SCAN on insulators without moments, the highest optical frequency at Γ, without any longitudinal shift, was typically 1.3% from the measured one (91 crystals) and the entropy at 298 K 1.2% (62), with nine in ten within about 6 and 4%, but one soft polar mode was 30% too low."}, "notes": ["The force constants are from frozen waves at 8 distinct wavevectors, on a superlattice that is at least 11 Å across.", "The LO–TO splitting is from Born charges and ε∞ found by perturbation theory with r²SCAN.", "The optical frequencies at Γ are without the shift of the longitudinal modes.", "The sums over the modes are given whether or not the crystal survives to each temperature, and leave out anharmonicity and thermal expansion.", "An instability between the calculated wavevectors could be missed, as could a weak one to a uniform strain.", "The Debye temperature is that of a Debye spectrum with the same mean frequency, and can lie far from the usual one, which rests on the sound waves.", "The dispersion's lines are in the reciprocal axes of the conventional cell, and run from Γ up to the wave that doubles the primitive cell. A point with * is interpolated, which is least sure for the lowest branches, and can make a real mode imaginary. At ζ = 0 the longitudinal modes have their shift for that direction.", "Wavevectors q are in the reciprocal axes of the conventional cell.", "The remaining notes are on the crystal's structure and ground state.", "In our tests on oxides and fluorides of Cu or Ag that is beyond divalent, the gap in r²SCAN was typically 45 to 65% narrower than HSE06's, which may itself be too wide."], "structure": {"cell": {"a": 7.016, "b": 5.73, "c": 11.353, "beta": 113.91}, "sites": [["Ba", "4e", 0.2869, 0.2407, 0.9387], ["Ba", "4e", 0.2871, 0.7361, 0.7051], ["Cu", "4e", 0.0002, 0.7451, 0.3838], ["O", "2a", 0, 0, 0], ["O", "4e", -0.0001, 0.0201, 0.7232], ["O", "4e", 0.2938, 0.2399, 0.6851], ["O", "4e", 0.2943, 0.743, 0.9616]], "relaxed_in": "r²SCAN", "starting_structure": "a guess, made by putting other elements into another crystal's structure, and relaxing or resizing it with learned potentials"}, "values": {"has_imaginary_modes": false, "highest_frequency_cm-1": 611, "optical_frequencies_at_gamma_cm-1": [71, 74, 79, 79, 89, 89, 93, 95, 96, 101, 103, 107, 108, 117, 122, 122, 122, 125, 126, 129, 135, 142, 151, 155, 155, 158, 165, 168, 169, 170, 180, 185, 187, 189, 205, 209, 214, 215, 218, 219, 239, 254, 256, 261, 274, 281, 283, 312, 321, 321, 334, 337, 340, 364, 365, 379, 387, 396, 400, 409, 420, 438, 441, 467, 484, 486, 493, 508, 510, 541, 542, 560, 590, 595, 596], "highest_longitudinal_frequency_at_gamma_cm-1": 611, "frequencies_at_zone_boundary_cm-1": {"q = (0, 0, 1/2)": [41, 41, 43, 43, 73, 73, 89, 89, 92, 92, 97, 97, 98, 98, 103, 103, 116, 116, 120, 120, 126, 126, 140, 140, 143, 143, 160, 160, 166, 166, 170, 170, 178, 178, 188, 188, 202, 202, 210, 210, 217, 217, 232, 232, 258, 258, 267, 267, 287, 287, 316, 316, 332, 332, 339, 339, 372, 372, 388, 388, 394, 394, 414, 414, 441, 441, 473, 473, 500, 500, 508, 508, 548, 548, 587, 587, 595, 595], "q = (1/2, 0, 0)": [49, 50, 71, 73, 74, 74, 78, 79, 93, 94, 99, 99, 100, 102, 107, 109, 116, 119, 122, 122, 124, 125, 129, 136, 141, 142, 152, 155, 157, 165, 169, 172, 172, 187, 188, 188, 191, 205, 209, 209, 215, 215, 216, 242, 256, 258, 259, 273, 280, 282, 314, 322, 328, 331, 338, 343, 364, 367, 378, 390, 394, 395, 400, 421, 437, 438, 467, 493, 508, 509, 510, 540, 542, 551, 559, 592, 595, 596], "q = (1/2, 0, 1/2)": [60, 60, 62, 62, 79, 79, 83, 83, 91, 91, 95, 95, 101, 101, 107, 107, 115, 115, 116, 116, 131, 131, 139, 139, 143, 143, 153, 153, 161, 161, 167, 167, 184, 184, 188, 188, 195, 195, 212, 212, 217, 217, 229, 229, 258, 258, 266, 266, 284, 284, 311, 311, 334, 334, 342, 342, 371, 371, 381, 381, 392, 392, 409, 409, 438, 438, 474, 474, 495, 495, 537, 537, 549, 549, 581, 581, 595, 595], "q = (0, 1/2, 0)": [67, 67, 72, 72, 75, 75, 80, 80, 87, 87, 94, 94, 103, 103, 108, 108, 111, 111, 112, 112, 129, 129, 143, 143, 149, 149, 161, 161, 165, 165, 173, 173, 181, 181, 189, 189, 201, 201, 215, 215, 220, 220, 261, 261, 264, 264, 269, 269, 272, 272, 326, 326, 328, 328, 359, 359, 378, 378, 392, 392, 410, 410, 425, 425, 450, 450, 479, 479, 490, 490, 504, 504, 547, 547, 576, 576, 592, 592], "q = (0, 1/2, 1/2)": [68, 68, 76, 76, 76, 76, 82, 82, 87, 87, 90, 90, 105, 105, 107, 107, 114, 114, 120, 120, 128, 128, 134, 134, 140, 140, 164, 164, 165, 165, 173, 173, 181, 181, 190, 190, 205, 205, 217, 217, 223, 223, 259, 259, 266, 266, 267, 267, 273, 273, 327, 327, 333, 333, 354, 354, 381, 381, 390, 390, 414, 414, 420, 420, 452, 452, 475, 475, 499, 499, 499, 499, 545, 545, 581, 581, 588, 588], "q = (1/2, 1/2, 1/2)": [74, 74, 79, 79, 80, 80, 82, 82, 85, 85, 90, 90, 100, 100, 107, 107, 118, 118, 127, 127, 132, 132, 142, 142, 143, 143, 161, 161, 164, 164, 168, 168, 181, 181, 186, 186, 201, 201, 216, 216, 222, 222, 264, 264, 267, 267, 268, 268, 275, 275, 327, 327, 328, 328, 354, 354, 372, 372, 391, 391, 404, 404, 424, 424, 445, 445, 469, 469, 511, 511, 515, 515, 544, 544, 582, 582, 588, 588], "q = (1/2, 1/2, 0)": [74, 74, 77, 77, 80, 80, 88, 88, 91, 91, 94, 94, 96, 96, 103, 103, 114, 114, 125, 125, 130, 130, 140, 140, 149, 149, 160, 160, 162, 162, 168, 168, 181, 181, 185, 185, 198, 198, 216, 216, 220, 220, 266, 266, 267, 267, 270, 270, 274, 274, 324, 324, 328, 328, 356, 356, 371, 371, 393, 393, 400, 400, 428, 428, 445, 445, 471, 471, 504, 504, 519, 519, 547, 547, 575, 575, 593, 593]}, "dispersion_cm-1": {"(ζ, 0, 0)": {"ζ = 0": [0, 0, 0, 71, 74, 79, 79, 89, 89, 93, 95, 96, 101, 103, 107, 108, 117, 122, 122, 122, 125, 125, 129, 135, 142, 151, 155, 155, 158, 168, 169, 170, 178, 180, 187, 189, 205, 209, 214, 215, 215, 218, 219, 239, 254, 256, 261, 274, 281, 283, 312, 321, 321, 334, 337, 348, 364, 365, 379, 387, 396, 400, 409, 420, 438, 441, 467, 484, 493, 508, 510, 541, 542, 560, 570, 590, 595, 596], "ζ = 1/4*": [30, 31, 66, 68, 73, 80, 82, 84, 89, 91, 92, 95, 101, 102, 106, 110, 114, 119, 121, 122, 126, 127, 132, 136, 142, 150, 151, 156, 157, 166, 169, 171, 177, 184, 187, 190, 204, 204, 207, 214, 214, 216, 217, 240, 256, 257, 259, 274, 281, 282, 313, 321, 326, 330, 338, 346, 364, 366, 381, 388, 392, 398, 401, 420, 436, 445, 471, 493, 494, 496, 518, 540, 542, 558, 563, 591, 594, 596], "ζ = 1/2": [49, 50, 71, 73, 74, 74, 78, 79, 93, 94, 99, 99, 100, 102, 107, 109, 116, 119, 122, 122, 124, 125, 129, 136, 141, 142, 152, 155, 157, 165, 169, 172, 172, 187, 188, 188, 191, 205, 209, 209, 215, 215, 216, 242, 256, 258, 259, 273, 280, 282, 314, 322, 328, 331, 338, 343, 364, 367, 378, 390, 394, 395, 400, 421, 437, 438, 467, 493, 508, 509, 510, 540, 542, 551, 559, 592, 595, 596]}, "(0, ζ, 0)": {"ζ = 0": [0, 0, 0, 71, 74, 79, 79, 89, 89, 93, 95, 96, 101, 103, 107, 108, 117, 122, 122, 123, 125, 125, 129, 142, 151, 155, 155, 158, 165, 168, 169, 170, 174, 180, 185, 187, 189, 205, 209, 214, 217, 218, 219, 239, 254, 256, 261, 274, 281, 283, 312, 321, 334, 336, 340, 364, 365, 371, 385, 387, 396, 401, 409, 420, 441, 447, 467, 484, 486, 493, 509, 510, 541, 542, 560, 590, 596, 611], "ζ = 1/4*": [36, 38, 65, 72, 72, 80, 81, 84, 87, 89, 90, 93, 97, 103, 104, 104, 113, 120, 120, 124, 128, 135, 138, 144, 147, 147, 153, 160, 166, 167, 171, 174, 175, 182, 187, 188, 198, 202, 212, 214, 217, 218, 245, 249, 257, 259, 267, 274, 276, 280, 319, 323, 330, 335, 349, 365, 369, 375, 389, 394, 396, 412, 412, 424, 445, 449, 472, 482, 487, 492, 507, 507, 544, 545, 565, 586, 593, 602], "ζ = 1/2": [67, 67, 72, 72, 75, 75, 80, 80, 87, 87, 94, 94, 103, 103, 108, 108, 111, 111, 112, 112, 129, 129, 143, 143, 149, 149, 161, 161, 165, 165, 173, 173, 181, 181, 189, 189, 201, 201, 215, 215, 220, 220, 261, 261, 264, 264, 269, 269, 272, 272, 326, 326, 328, 328, 359, 359, 378, 378, 392, 392, 410, 410, 425, 425, 450, 450, 479, 479, 490, 490, 504, 504, 547, 547, 576, 576, 592, 592]}, "(0, 0, ζ)": {"ζ = 0": [0, 0, 0, 71, 74, 79, 79, 89, 89, 93, 95, 96, 101, 103, 107, 108, 117, 122, 122, 122, 125, 125, 129, 135, 148, 155, 155, 158, 161, 168, 169, 170, 179, 180, 187, 189, 192, 205, 209, 215, 216, 218, 219, 239, 254, 256, 261, 274, 283, 298, 312, 321, 325, 334, 337, 342, 364, 379, 383, 387, 396, 400, 409, 420, 438, 444, 467, 484, 493, 496, 508, 510, 542, 560, 575, 594, 595, 596], "ζ = 1/4*": [21, 22, 38, 60, 60, 86, 89, 89, 89, 92, 98, 98, 100, 102, 103, 105, 111, 117, 122, 123, 123, 129, 132, 138, 145, 152, 157, 158, 163, 168, 170, 170, 176, 179, 188, 189, 196, 205, 208, 214, 217, 217, 224, 238, 256, 257, 262, 272, 283, 294, 313, 320, 328, 334, 338, 341, 367, 377, 384, 389, 393, 398, 410, 418, 439, 443, 469, 479, 495, 501, 505, 511, 544, 555, 580, 593, 594, 596], "ζ = 1/2": [41, 41, 43, 43, 73, 73, 89, 89, 92, 92, 97, 97, 98, 98, 103, 103, 116, 116, 120, 120, 126, 126, 140, 140, 143, 143, 160, 160, 166, 166, 170, 170, 178, 178, 188, 188, 202, 202, 210, 210, 217, 217, 232, 232, 258, 258, 267, 267, 287, 287, 316, 316, 332, 332, 339, 339, 372, 372, 388, 388, 394, 394, 414, 414, 441, 441, 473, 473, 500, 500, 508, 508, 548, 548, 587, 587, 595, 595]}}, "density_of_states": {"bin_width_cm-1": 40, "percent_of_modes": [1, 6, 17, 11, 12, 7, 9, 2, 7, 7, 4, 4, 5, 4, 5, 0]}, "mean_frequency_cm-1": 259, "mean_frequency_by_element_cm-1": {"Ba": 110, "Cu": 255, "O": 346}, "debye_temperature_of_the_mean_frequency_K": 497, "widest_gap_cm-1": 15, "branch_groups": [{"branches": 50, "range_cm-1": [0, 301], "kinetic_energy_percent": {"Ba": 48, "O": 35, "Cu": 17}}, {"branches": 16, "range_cm-1": [309, 452], "kinetic_energy_percent": {"O": 89}}, {"branches": 12, "range_cm-1": [467, 611], "kinetic_energy_percent": {"O": 83, "Cu": 17}}], "zero_point_energy_meV_per_atom": 48.2, "vibrational_free_energy_meV_per_atom": {"50 K": 48, "100 K": 45, "200 K": 31, "298 K": 8, "600 K": -102, "1000 K": -306}, "vibrational_entropy_J_per_K_mol_atoms": {"50 K": 2.4, "100 K": 8.1, "200 K": 18.5, "298 K": 26.5, "600 K": 42.5, "1000 K": 54.9}, "isochoric_heat_capacity_J_per_K_mol_atoms": {"50 K": 5.2, "100 K": 11.5, "200 K": 18.4, "298 K": 21.3, "600 K": 23.9, "1000 K": 24.6}, "isochoric_specific_heat_at_298_K_J_per_g_K": 0.352, "mean_on_site_force_constant_N_per_m": {"Ba": 111, "Cu": 327, "O": 130}, "rms_displacement_along_one_axis_at_298_K_Å": {"Ba": 0.082, "Cu": 0.073, "O": 0.095}, "rms_displacement_along_one_axis_at_0_K_Å": {"Ba": 0.036, "Cu": 0.038, "O": 0.061}, "rms_displacement_by_axis_at_298_K_Å": {"Ba": {"a": 0.077, "b": 0.085, "c": 0.084}, "Cu": {"a": 0.069, "b": 0.074, "c": 0.076}, "O": {"a": 0.09, "b": 0.098, "c": 0.098}}}, "ground_state": {"method": "r²SCAN", "program": "dft", "energy_above_hull_meV_per_atom": 0, "magnetic_order": "none"}, "notes_on_the_results": {"notes": ["The zone's boundary is listed only where a wave doubles the cell. The softest mode there has 73% of its kinetic energy on Ba, 14% on Cu and 13% on O."]}, "run_times": {"this_property": ["r²SCAN single point, 188 runs: from 17 s (26 atoms, 64 k-points) to 1.8 min (52 atoms, 32 k-points) on 16 vCPUs (AMD EPYC), summing to 2.1 h.", "r²SCAN DFPT permittivity and Born charges with their ground state (26 atoms, 60 k-points, further k-points of its own for the field's response): 59 s on 16 vCPUs (AMD EPYC).", "phonopy, phonon spectrum and thermal properties from given force constants (26 atoms): 15 s on 4 vCPUs (Intel Xeon).", "phonopy, phonon density of states from given force constants (26 atoms): 3 s on 4 vCPUs (AMD EPYC).", "phonopy, phonon dispersion from given force constants (26 atoms): 1 s on 4 vCPUs (AMD EPYC).", "Together these used 35 vCPU-hours."]}}